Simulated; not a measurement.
{"formula": "Tl2CmP2S7", "space_group": "C2/m", "property": "altermagnetism and spin splitting", "method": {"name": "r²SCAN+rVV10", "program": "dft", "known_error": "Its classing of a given order agreed with a second analysis for all 137 antiferromagnets in our tests, so it is as sure as the calculated order and structure."}, "notes": ["These values belong to the calculated collinear order, which may well not be the real one, and another order would have others.", "In the calculated order, spins are opposed in all of the Cm–Cm pairs at 5.22 Å and in none at 6.63 Å. The real crystal's pattern can be another.", "The values leave out spin–orbit coupling.", "The remaining notes are on the crystal's structure and ground state.", "Nearly all the compounds of Cm from which the hull is built are copies of like elements' compounds, so a missing competing phase is likelier than usual.", "The gap in r²SCAN+rVV10 is typically 20 to 30% too narrow, by our tests.", "r²SCAN+rVV10 can choose the wrong magnetic order, or give one to a crystal that really has none."], "caution": "The crystal's structure or ground state is in some doubt; see the notes after the results.", "values": {"is_altermagnet": false, "largest_spin_moment_within_a_sphere_μB": 6.73}, "structure": {"cell": {"a": 20.521, "b": 6.628, "c": 9.274, "beta": 108.58}, "sites": [["Tl", "4i", 0.0126, 0, 0.2584], ["Tl", "4i", 0.3189, 0, 0.6874], ["Cm", "4i", 0.3428, 0, 0.1618], ["P", "4i", 0.1644, 0, 0.057], ["P", "4i", 0.4507, 0, 0.5235], ["S", "4i", 0.2186, 0, 0.9048], ["S", "4i", 0.2301, 0, 0.274], ["S", "4i", 0.4781, 0, 0.7504], ["S", "8j", 0.1004, 0.25, 0.5799], ["S", "8j", 0.1017, 0.2461, 0.0195]], "relaxed_in": "r²SCAN+rVV10", "starting_structure": "a guess, made by putting other elements into another crystal's structure, with its cell estimated from like compounds, by learned potentials and a fit to DFT's volumes"}, "ground_state": {"method": "r²SCAN+rVV10", "program": "dft", "energy_above_hull_meV_per_atom": 0, "magnetic_order": "antiferromagnetic", "kind_of_order_is_decided_in_this_method": false}, "notes_on_the_results": {"notes": ["It isn't an altermagnet, since an inversion takes one spin's atoms to the other's, which makes the two spins' bands the same at every k-point. None of the orders that were searched is one.", "The remaining notes are on the crystal's structure and ground state.", "The magnetic order is undecided, since the lowest states are too close to rank with confidence.", "The gap depends on the order: in r²SCAN+rVV10 and on the same k-points, another state, with a net moment of 7.0 μB per formula unit, has a gap that is 0.10 eV narrower."]}}